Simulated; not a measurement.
{"subject": "a clean grain boundary", "material": "TiN (rock salt)", "boundary": "Σ19 (331)[1-10] symmetric tilt boundary", "method": "Plane-wave PAW DFT in our DFT code, at 0 K, without vibrations or spin–orbit coupling. The cell is a periodic bicrystal of 104 atoms, with two equivalent boundaries about 13 Å apart. r²SCAN relaxed its atoms (to 0.01 eV/Å, from a shaken start in place of the program's test for saddles) and its third vector, with the other two held at r²SCAN's bulk lattice. The boundary's energy is the bicrystal's excess over the perfect crystal, on the same k-points in the plane. The work of separation is the energy to part one boundary into two faces in the same repeat, so it has no plastic work and no larger reconstruction. The faces are as the cut leaves them, and may keep part of the boundary. r²SCAN relaxed the faces on a coarser mesh, and their energy is on the bicrystal's. The values in PBEsol and RPBE are single points on r²SCAN's structures, scaled evenly to each method's own bulk volume. The bicrystal's mesh has 86 k-points, a Gaussian smearing of 0.15 eV is extrapolated to none, and the smooth cutoff's middle is 510 eV in r²SCAN, 480 eV in PBEsol and 480 eV in RPBE. The search for lower electronic states was on for these energies.", "search": "Potentials only proposed the structures. 3,587 trials, many with annealing, varied the grains' slide and the boundary's number of atoms, in repeats of up to 2 coincidence cells, at the crystal's own composition. Most ran on the learned potential NEP89, and the learned potential PET-MAD ranked the best. The first two searches, which were independent, ended on the same energy. r²SCAN relaxed 3 candidates, and this is the lowest that ended soundly, or the simplest within 0.003 J/m² plus 0.7% of it. The cut is the weakest that the potential found among 78 flat and wavy ones.", "lab_check": "Our energies of conducting compounds' boundaries have no lab check, as we found no usable measurement.", "our_tests": "These are of samples from all our crystals. Of 62 boundaries searched again, about three times as long and from other seeds, 4 fell by 3 to 5% in energy and no other by over 1%. In 30, grains 1.7 times as thick changed the energy by 1.3% on average (at most 6.5%), and the excess volume by 0.03 Å (10% of its mean). Relaxing 13 again, with no symmetry and the program's own tolerances and test for saddles, left 12 within 0.5%, while one grain of the other transformed. On six, VASP's r²SCAN was within 3% of our DFT code's in the work of separation, and in the energy within 4%, or 0.003 J/m² for a twin of 0.02.", "doubts": ["Its work of separation is an upper bound, as a larger repeat or a further search may find a weaker cut."], "geometry": {"relation": "The upper grain is the lower one turned by 180° about the boundary's normal.", "disorientation_deg": 26.5, "lower_grain's_directions": {"x": "[1-10]", "y": "[11-6]"}, "r²SCAN_lattice_constants_A": [4.232, 4.232, 4.232], "in_series": ["symmetric tilt about [1-10], at 153.5° (the tilt angle, which is 0° on (001))"]}, "boundary_energy_J_m2": {"r²SCAN": 2.339, "PBEsol": 2.397, "RPBE": 1.956}, "work_of_separation_J_m2": {"r²SCAN": 2.83, "PBEsol": 3.06, "RPBE": 2.03}, "agreement": "The methods agree on the sign of the boundary's energy, and span 19% of r²SCAN's value. The methods agree on the sign of the work of separation, and span 36% of r²SCAN's value.", "r²SCAN_form": {"about": "A bond joins unlike atoms within 2.64 Å, so any between like atoms go uncounted. An atom is disturbed if its nearest shells, of twelve or more atoms, lie, as a root mean square, over a tenth of the shortest bond from their places in either grain. A hole's radius is the distance from its middle to the nearest nucleus. Counts are for one boundary.", "excess_volume_A3_per_A2": 0.51, "repeat_in_coincidence_cells": 2, "repeat's_area_A2": 39.0, "the_boundary's_plane_is": "a glide plane", "disturbed_atoms_per_nm2": 61.5, "net_bonds_missing_per_nm2": 15.4, "bonds_cut_in_separation_per_nm2": 20.5, "shortest_distances_A": {"bicrystal": {"N–N": 2.69, "N–Ti": 1.98, "Ti–Ti": 2.78}, "bulk": {"N–N": 2.99, "N–Ti": 2.12, "Ti–Ti": 2.99}}, "roomiest_hole's_radius_A": {"bicrystal": 1.98, "bulk": 1.83}}, "r²SCAN_sites": {"about": "The 12 most disturbed of the boundary's unlike sites, and then the bulk's.", "columns": ["element", "height_over_the_boundary_A", "in_each_repeat", "bonds", "shortest_bond_A", "mean_bond_A", "voronoi_volume_A3", "bader_charge_e", "moment_muB"], "rows": [["Ti", 0.03, 2, 5, 2.02, 2.04, 10.1, 1.66, 0.1], ["Ti", 0.87, 2, 4, 1.98, 2.07, 13.1, 1.58, 0.25], ["N", 0.09, 2, 6, 2.02, 2.2, 11.0, -1.83, 0.0], ["N", 1.36, 2, 5, 2.01, 2.06, 10.4, -1.72, 0.01], ["N", 1.33, 2, 6, 2.03, 2.09, 9.1, -1.84, 0.01], ["N", 2.22, 2, 5, 2.0, 2.06, 10.8, -1.73, 0.01], ["N", 2.22, 2, 5, 1.98, 2.07, 10.9, -1.72, 0.01], ["Ti", 1.68, 2, 6, 2.05, 2.16, 10.0, 1.79, 0.03], ["Ti", 1.69, 2, 6, 2.07, 2.17, 10.1, 1.77, 0.01], ["Ti", 2.7, 2, 6, 2.04, 2.1, 9.2, 1.88, -0.01], ["Ti", 2.67, 2, 6, 2.01, 2.1, 9.2, 1.89, -0.01], ["Ti", 3.56, 2, 6, 2.08, 2.12, 9.5, 1.84, 0.0], ["Ti", "bulk", null, 6, 2.12, 2.12, 9.5, 1.83, 0.0], ["N", "bulk", null, 6, 2.12, 2.12, 9.5, -1.83, 0.0]]}, "r²SCAN_other_forms": [{"repeat_in_coincidence_cells": 1, "boundary_energy_J_m2": 2.412, "excess_volume_A3_per_A2": 0.52}, {"repeat_in_coincidence_cells": 2, "boundary_energy_J_m2": 2.48, "excess_volume_A3_per_A2": 0.54}], "r²SCAN_structure": {"about": "The relaxed bicrystal, in Cartesian Å. One boundary lies at z = 13.14, and the other at about 0.", "cell": [[5.985, 0.0, 0.0], [-1.496, 6.522, 0.0], [0.0, 0.0, 26.271]], "atoms": ["Ti 2.99 2.71 0.03", "N 2.99 0.69 0.09", "Ti 1.49 5.25 0.87", "N 1.49 3.13 1.33", "N 4.49 3.04 1.36", "Ti 4.50 0.94 1.68", "Ti 1.49 0.98 1.69", "N 2.94 5.48 2.22", "N 0.05 5.50 2.22", "Ti -0.03 3.46 2.67", "Ti 3.01 3.49 2.70", "N 2.99 1.35 3.14", "N 0.00 1.35 3.15", "Ti 4.49 5.82 3.56", "Ti 1.49 5.85 3.73", "N 1.50 3.78 4.16", "N 4.49 3.78 4.16", "Ti 4.50 1.70 4.60", "Ti 1.49 1.71 4.61", "N 3.00 6.18 5.11", "N -0.01 6.18 5.11", "Ti 0.00 4.12 5.61", "Ti 3.00 4.12 5.63", "N 2.99 2.06 6.06", "N 0.00 2.06 6.07", "Ti 4.49 6.51 6.53", "Ti 2.99 0.01 6.61", "N 1.50 4.47 7.06", "N 4.49 4.47 7.07", "Ti 4.49 2.40 7.51", "Ti 1.49 2.40 7.53", "N 1.51 0.34 8.03", "N 4.48 0.34 8.03", "Ti 0.00 4.81 8.52", "Ti 2.99 4.82 8.53", "N 2.99 2.74 8.97", "N 0.00 2.75 8.98", "Ti 0.00 0.67 9.41", "Ti 2.99 0.70 9.57", "N 1.49 5.17 9.99", "N 4.49 5.17 9.99", "Ti 4.47 3.04 10.44", "Ti 1.53 3.06 10.47", "N 4.54 1.04 10.92", "N 1.44 1.03 10.92", "Ti 0.00 5.54 11.44", "Ti 2.98 5.58 11.46", "N 3.00 3.48 11.78", "N 0.00 3.39 11.80", "Ti 0.01 1.27 12.27", "N 4.49 5.83 13.05", "Ti 4.49 3.81 13.11", "Ti 1.49 3.81 13.16", "N 1.50 5.83 13.22", "Ti 3.00 1.27 14.01", "N 2.99 3.39 14.47", "N 0.00 3.48 14.50", "Ti -0.01 5.58 14.82", "Ti 3.00 5.54 14.83", "N 1.55 1.04 15.35", "N 4.44 1.03 15.35", "Ti 4.52 3.06 15.80", "Ti 1.48 3.04 15.83", "N 1.50 5.17 16.28", "N 4.49 5.17 16.28", "Ti 0.00 0.70 16.70", "Ti 3.00 0.67 16.86", "N 2.99 2.75 17.29", "N 0.00 2.74 17.30", "Ti -0.01 4.82 17.74", "Ti 3.00 4.81 17.75", "N 1.49 0.34 18.24", "N 4.50 0.34 18.25", "Ti 4.49 2.40 18.74", "Ti 1.49 2.40 18.76", "N 1.50 4.47 19.20", "N 4.49 4.47 19.21", "Ti 0.00 0.01 19.66", "Ti 1.50 6.51 19.74", "N 2.99 2.06 20.20", "N 0.00 2.06 20.21", "Ti 0.00 4.12 20.65", "Ti 3.00 4.12 20.66", "N 2.98 6.18 21.16", "N 0.01 6.18 21.16", "Ti 4.48 1.71 21.66", "Ti 1.50 1.70 21.67", "N 1.50 3.78 22.11", "N 4.49 3.78 22.11", "Ti 4.49 5.85 22.54", "Ti 1.49 5.82 22.71", "N 2.99 1.35 23.12", "N 0.00 1.35 23.13", "Ti 0.01 3.49 23.57", "Ti 2.96 3.46 23.60", "N -0.05 5.48 24.06", "N 3.05 5.50 24.06", "Ti 4.48 0.98 24.58", "Ti 1.51 0.94 24.59", "N 1.49 3.04 24.91", "N 4.49 3.13 24.94", "Ti 4.48 5.25 25.40", "N 0.00 0.69 26.18", "Ti 0.00 2.71 26.25"]}, "notes_on_the_results": {"doubts": ["In r²SCAN the bicrystal is spin-polarised.", "In r²SCAN, PBEsol and RPBE the cleaved cell is spin-polarised."]}, "run_times": ["search for the boundary's low forms, on the learned potential NEP89 (in LAMMPS) and the learned potential PET-MAD, 4 runs: 776 to 1,090 s each on 16 vCPUs (AMD EPYC).", "r²SCAN relaxation of the bulk, in our DFT code (2 atoms): 16 s on 16 vCPUs (AMD EPYC).", "r²SCAN relaxation of one form of the boundary, with single points of it and of the perfect crystal, in our DFT code, 3 runs (52 to 104 atoms): 234 to 471 s each on 16 vCPUs (AMD EPYC, Intel Xeon).", "r²SCAN single points of the bicrystal and the perfect crystal, in our DFT code (104 atoms): 1,292 s on 32 vCPUs (AMD EPYC).", "search for the weakest cut, on the learned potential PET-MAD (104 atoms): 75 s on 16 vCPUs (Intel Xeon).", "r²SCAN relaxation and single point of the cleaved cell, in our DFT code (104 atoms): 4,344 s on 32 vCPUs (Intel Xeon).", "PBEsol relaxation of the bulk, in our DFT code (2 atoms): 14 s on 16 vCPUs (AMD EPYC).", "PBEsol single points of the bicrystal and the perfect crystal, in our DFT code (28 atoms): 409 s on 16 vCPUs (AMD EPYC).", "PBEsol single point of the cleaved cell, in our DFT code (104 atoms): 345 s on 32 vCPUs (AMD EPYC).", "RPBE relaxation of the bulk, in our DFT code (2 atoms): 17 s on 16 vCPUs (AMD EPYC).", "RPBE single points of the bicrystal and the perfect crystal, in our DFT code (28 atoms): 442 s on 16 vCPUs (AMD EPYC).", "RPBE single point of the cleaved cell, in our DFT code (104 atoms): 1,162 s on 32 vCPUs (Intel Xeon).", "r²SCAN single points of the bicrystal and the perfect crystal, in our DFT code, 2 runs (52 to 96 atoms): 636 to 1,001 s each on 16 vCPUs (AMD EPYC, Intel Xeon)."]}